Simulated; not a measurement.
{"material": "Pnnm InS(100) on Fm-3m Ar(100)", "family": "junctions of semiconductors and insulators", "design": {"substrate": "Ar", "film": "InS", "fit": 1}, "method": "Our DFT code. r²SCAN+rVV10 with PAW at 480 eV and a dipole correction, on two stoichiometric slabs that meet at one interface, in vacuum. A metal's slab is about 12 Å thick, and another's about 18 to 22 Å, or less in the densest crystals. The learned potential PET-MAD, with D3, thins the strained film, relaxes each slab's far face, and searches the placings of a few stored endings. It moves a magnetic metal, and some other magnets, only as a whole, and those thin as a usual metal does. For up to three pairs of endings, DFT then relaxes up to 6 Å on each side of the interface, with the rest of the film rigid, and the same atoms of each slab alone. The values are those of the pair with the highest work of separation less the cost of its two cuts, which is the potential's less what the bare slabs gain in DFT. Band edges are the unstrained bulk crystals' in HSE06, plus spin–orbit shifts from r²SCAN in VASP where an element is as heavy as Cu (in a magnet, only with Se, Br, Te or I). They are lined up by the atoms' potentials in each slab's middle, and followed to the interface along any field there. Where a metal's carriers enter r²SCAN's own bands, they are read just behind the relaxed atoms. The crystals were relaxed once beforehand in VASP's r²SCAN+rVV10, and PET-MAD ranked their faces.", "check_against_measurements": {"summary": "The valence offsets were compared with published measurements on 103 pairs, whatever face was measured, and the conduction offsets on 40, many of them derived from measured gaps. They were 0.91 and 0.93 eV off (root mean square). Half of the valence offsets were within 0.38 eV, but 19 missed by over 1 eV, and the worst by 3.9 eV. Sorted afterwards, those with a face that is said to be made neutral by a partly filled plane, or with a warning of a field, did no better than predicting no change, and those with a gap of over 6 eV were about 1.2 eV off. The work and the dipole are unchecked. About a fifth of the library was added after this comparison: most of its magnets, ordered alloys and semimetals, every crystal of over 24 atoms, and those with Pr, Nd or a noble gas.", "properties": {"valence offset": {"bar": "missed, with a mean error in a change of 0.92 eV, against a bar of 0.35 and 1.76 for predicting no change", "least_change_taken_as_resolved": "0.95 eV"}, "conduction offset": {"bar": "missed, with a mean error in a change of 0.70 eV, against a bar of 0.35 and 1.42 for predicting no change", "least_change_taken_as_resolved": "0.95 eV"}}}, "known_limit": "Our DFT code often warns that a k-mesh, which is shifted off Γ, lacks the crystal's symmetry. For 107 bulk crystals with that warning, the HSE06 gaps were within 0.1 eV of VASP's. Its effect on the slabs is untested.", "no_result": "In the learned potential PET-MAD the two crystals' atoms mix at once, so the search found no abrupt interface.", "run_times": ["r²SCAN+rVV10 potentials and edges of a bulk crystal in our DFT code, 2 runs (1 to 8 atoms): 9 to 10 s each on 16 vCPUs (Intel Xeon).", "HSE06 band edges of a bulk crystal in our DFT code, 2 runs (1 to 8 atoms): 5 to 8 s each on 16 vCPUs (AMD EPYC)."]}